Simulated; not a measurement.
{"material": "P6₃/mmc WSe₂(0001) on P6₃mc CuI(0001)A", "family": "junctions of semiconductors and insulators", "design": {"substrate": "CuI P6_3mc", "film": "WSe2", "fit": 1}, "method": "One abrupt interface between two stoichiometric slabs in vacuum, at 0 K, with the film strained to the substrate. Indices are on the axes of each space group's standard setting. Each crystal was relaxed beforehand in r²SCAN+rVV10 in VASP. The learned potential PET-MAD ranked its faces and endings, and with D3 chose the arrangement, and but for magnetic metals and some other magnets set the film's thinning and inner displacements and each slab's far face, which DFT holds as they are. r²SCAN+rVV10 in our DFT code (PAW, 480 eV, dipole correction) relaxed up to 6 Å on each side of the interface, and the same atoms of each slab alone, for up to three pairs of endings. The values are those of the pair with the highest work of separation less the cost of its two cuts, which is the potential's less what the bare slabs gain in DFT. Band edges are those of the unstrained bulk crystals in HSE06, plus any spin–orbit shift from r²SCAN in VASP, lined up by the atoms' potentials in each slab's middle, and followed to the interface along any field there.", "check_against_measurements": {"summary": "The valence offsets were compared with published measurements on 103 pairs, whatever face was measured, and the conduction offsets on 40, many of them derived from measured gaps. They were 0.91 and 0.93 eV off (root mean square). Half of the valence offsets were within 0.38 eV, but 19 missed by over 1 eV, and the worst by 3.9 eV. Sorted afterwards, those with a face that is said to be made neutral by a partly filled plane, or with a warning of a field, did no better than predicting no change, and those with a gap of over 6 eV were about 1.2 eV off. The work and the dipole are unchecked. About a fifth of the library was added after this comparison: most of its magnets, ordered alloys and semimetals, every crystal of over 24 atoms, and those with Pr, Nd or a noble gas.", "properties": {"valence offset": {"bar": "missed, with a mean error in a change of 0.92 eV, against a bar of 0.35 and 1.76 for predicting no change", "least_change_taken_as_resolved": "0.95 eV"}, "conduction offset": {"bar": "missed, with a mean error in a change of 0.70 eV, against a bar of 0.35 and 1.42 for predicting no change", "least_change_taken_as_resolved": "0.95 eV"}}}, "warnings": ["Nothing tests how far the two crystals would react in time, or whether this interface could be grown. Other faces, endings or oxygen contents can give very different values."], "caution": "Some of these results are doubtful; see the notes after them.", "substrate": {"formula": "CuI", "space_group": "P6_3mc", "lattice_lengths_A": [4.216, 4.216, 6.964], "face": "(0001)A", "cells_in_the_ending": 4, "outer_planes_before_relaxing": "Cu₃, I₄ at 0.9 Å", "on_the_relaxed_bare_face": "each element's outermost atom lies at a depth of 0.0 Å for I and 0.9 Å for Cu", "hse06_gap_eV": 2.59, "r2scan_rvv10_gap_without_spin_orbit_coupling_eV": 1.72, "spin_orbit_coupling_included": true, "bare_ionisation_energy_eV": 5.73, "bare_electron_affinity_eV": 3.14}, "film": {"formula": "WSe2", "space_group": "P6_3/mmc", "lattice_lengths_A": [3.299, 3.299, 13.083], "face": "(0001)", "cells_in_the_ending": 1, "outer_planes_before_relaxing": "Se, W at 1.7 Å", "on_the_relaxed_bare_face": "each element's outermost atom lies at a depth of 0.0 Å for Se and 1.7 Å for W", "note": "The lattice lengths are the unstrained crystal's, and the bare levels the strained film's.", "hse06_gap_eV": 1.42, "r2scan_rvv10_gap_without_spin_orbit_coupling_eV": 1.12, "spin_orbit_coupling_included": true, "bare_ionisation_energy_eV": 4.94, "bare_electron_affinity_eV": 3.53}, "fit": "7 cells of WSe₂(0001) on 4 of CuI(0001)A, with [1-540] along [11-20], in 61.6 Å² and 140 atoms; the film is strained by −3.4% and −3.4% in the plane and +2.2% along its normal", "values": {"valence_offset_eV": -0.19, "conduction_offset_eV": -1.37, "work_of_separation_J_per_m2": 0.26, "shortest_distance_across_A": 2.49, "interface_dipole_eV": -0.98, "alignment": "staggered (type II), with the lower conduction edge in WSe₂ and the higher valence edge in CuI"}, "standard_errors": {}, "definitions": {"valence_offset_eV": "The film's valence edge less the substrate's.", "conduction_offset_eV": "The film's conduction edge less the substrate's.", "work_of_separation_J_per_m2": "The energy to part the interface into two relaxed slabs, with the film still strained.", "shortest_distance_across_A": "The shortest distance between an atom of the substrate and one of the film.", "interface_dipole_eV": "How far joining raises the film's levels against the substrate's, from where a common vacuum level puts them."}, "search": ["the learned potential PET-MAD, with D3's dispersion, relaxed 32 placings of 2 pairs of endings, and has a work of separation of 0.32 J/m² for this one", "CuI(0001)A is made neutral by a partly filled outer plane, and ends, before relaxing and in 4 cells of its face, in Cu₃, I₄ at 0.9 Å", "WSe₂ ends, before relaxing and in one cell of its face, in Se, W at 1.7 Å"], "other_endings": ["in the same DFT with CuI ending in I, Cu₄ at 2.6 Å, which ranks 0.33 J/m² behind: valence offset +2.64 eV, conduction offset +1.46 eV, dipole −0.36 eV and work of separation 0.11 J/m², with a bare ionisation energy of 7.94 eV for CuI and Se–I nearest across (its joined cell's furthest atom, of Cu, moved 1.83 Å; less sure, for a field in a slab, charge in r²SCAN's own bands, states deep in a bare slab's gap, a rearranged joined cell and a rearranged bare slab)"], "bonding": "shortest distance across 2.49 Å (Se–Cu, the film's atom first); contacts within 1.17 times their covalent radii and 0.7 Å of both atoms' shortest: Se–Cu 3.2 per nm² at 2.49–2.66 Å", "structure": {"cell_A": [[8.432, 0.0, 0.0], [-4.216, 7.302, 0.0], [0.0, 0.0, 61.44]], "symbols": "Cu I I I I Cu Cu Cu Cu I I I I Cu Cu Cu Cu I I I I Cu Cu Cu Cu I I I I Cu Cu Cu Cu I I I I Cu Cu Cu Cu I I I I Cu Cu Cu Cu I I I I Cu Cu Cu Se W Se Se W Se Se W Se Se W Se Se W Se Se W Se Se W Se Se W Se Se W Se Se W Se Se W Se Se W Se Se W Se Se W Se Se W Se Se W Se Se W Se Se W Se Se W Se Se W Se Se W Se Se W Se Se W Se Se W Se Se W Se Se W Se Se W Se Se W Se", "substrate_atoms": 56, "positions_from_the_learned_potential_A": [[2.11, 3.65, 7.46], [6.33, 1.22, 6.8], [4.29, 4.91, 6.74], [2.12, 1.14, 6.73], [-0.05, 4.91, 6.72], [2.12, 6.11, 7.7], [4.24, 2.42, 7.7], [-2.08, 6.08, 7.86], [-0.0, 2.42, 7.69], [2.11, 6.08, 10.33], [4.21, 2.44, 10.33], [-2.11, 6.09, 10.4], [-0.0, 2.44, 10.33], [6.32, 1.22, 11.24], [4.22, 4.87, 11.24], [2.11, 1.22, 11.24], [0.0, 4.87, 11.24], [6.32, 1.22, 13.82], [4.22, 4.87, 13.82], [2.11, 1.22, 13.82], [0.0, 4.87, 13.82], [2.11, 6.09, 14.72], [4.22, 2.43, 14.72], [-2.11, 6.09, 14.72], [0.0, 2.43, 14.72], [2.11, 6.09, 17.3], [4.22, 2.43, 17.3], [-2.11, 6.09, 17.3], [0.0, 2.43, 17.3], [6.32, 1.22, 18.2], [4.22, 4.87, 18.2], [2.11, 1.22, 18.2], [0.0, 4.87, 18.2], [6.32, 1.22, 20.78], [4.22, 4.87, 20.78], [2.11, 1.22, 20.78], [0.0, 4.87, 20.78], [2.11, 6.09, 21.68], [4.22, 2.43, 21.68], [-2.11, 6.09, 21.68], [0.0, 2.43, 21.68], [2.15, 6.11, 24.25], [4.26, 2.43, 24.26], [-2.07, 6.1, 24.25], [0.04, 2.47, 24.26], [6.38, 1.24, 25.21], [4.26, 4.88, 25.16], [2.13, 1.23, 25.17], [0.03, 4.9, 25.17], [6.52, 1.17, 27.76], [4.2, 4.91, 27.71], [2.13, 1.18, 27.74], [0.16, 5.04, 27.72], [4.37, 2.42, 28.21], [-2.06, 5.86, 28.67], [0.07, 2.64, 28.6], [2.03, 3.07, 54.72], [2.63, 1.33, 53.01], [2.03, 3.06, 51.3], [2.63, 1.34, 47.96], [2.02, 3.08, 46.25], [2.63, 1.34, 44.55], [2.03, 3.08, 41.28], [2.63, 1.34, 39.57], [2.03, 3.08, 37.86], [2.6, 1.31, 34.52], [1.99, 3.05, 32.82], [2.62, 1.32, 31.15], [-0.37, 5.15, 54.72], [0.22, 3.41, 53.01], [-0.38, 5.15, 51.3], [0.22, 3.42, 47.96], [-0.38, 5.16, 46.25], [0.22, 3.42, 44.55], [-0.38, 5.17, 41.28], [0.22, 3.43, 39.57], [-0.38, 5.16, 37.86], [0.18, 3.4, 34.51], [-0.41, 5.13, 32.79], [0.2, 3.37, 31.09], [-0.98, 2.02, 54.72], [8.05, 0.29, 53.01], [-0.98, 2.02, 51.3], [8.05, 0.29, 47.96], [-0.99, 2.03, 46.25], [8.05, 0.29, 44.55], [-0.98, 2.04, 41.28], [8.05, 0.3, 39.57], [-0.98, 2.03, 37.86], [8.02, 0.27, 34.52], [-1.01, 2.0, 32.81], [8.03, 0.26, 31.11], [-2.78, 7.24, 54.72], [-2.19, 5.5, 53.01], [-2.79, 7.24, 51.3], [-2.19, 5.51, 47.96], [-2.79, 7.25, 46.25], [-2.19, 5.51, 44.55], [-2.79, 7.25, 41.28], [-2.19, 5.51, 39.57], [-2.79, 7.25, 37.86], [-2.21, 5.48, 34.51], [-2.82, 7.22, 32.82], [-2.21, 5.5, 31.08], [5.05, 4.11, 54.72], [5.64, 2.37, 53.01], [5.04, 4.11, 51.3], [5.64, 2.38, 47.96], [5.04, 4.12, 46.25], [5.64, 2.38, 44.55], [5.04, 4.12, 41.28], [5.64, 2.38, 39.57], [5.04, 4.12, 37.86], [5.62, 2.37, 34.52], [5.01, 4.11, 32.8], [5.6, 2.36, 31.11], [4.44, 0.98, 54.72], [0.83, 6.54, 53.01], [4.44, 0.98, 51.3], [0.82, 6.55, 47.96], [4.43, 0.99, 46.25], [0.82, 6.55, 44.55], [4.44, 0.99, 41.28], [0.82, 6.56, 39.57], [4.44, 0.99, 37.86], [0.79, 6.52, 34.52], [4.42, 0.97, 32.83], [0.81, 6.54, 31.1], [2.64, 6.2, 54.72], [3.24, 4.46, 53.01], [2.63, 6.19, 51.3], [3.23, 4.47, 47.96], [2.63, 6.21, 46.25], [3.23, 4.47, 44.55], [2.63, 6.21, 41.28], [3.23, 4.47, 39.57], [2.63, 6.21, 37.86], [3.21, 4.45, 34.52], [2.6, 6.18, 32.82], [3.19, 4.44, 31.12]], "relaxed_positions_A": [[2.11, 3.65, 7.46], [6.33, 1.22, 6.8], [4.29, 4.91, 6.74], [2.12, 1.14, 6.73], [-0.05, 4.91, 6.72], [2.12, 6.11, 7.7], [4.24, 2.42, 7.7], [-2.08, 6.08, 7.86], [-0.0, 2.42, 7.69], [2.11, 6.08, 10.33], [4.21, 2.44, 10.33], [-2.11, 6.09, 10.4], [-0.0, 2.44, 10.33], [6.32, 1.22, 11.24], [4.22, 4.87, 11.24], [2.11, 1.22, 11.24], [0.0, 4.87, 11.24], [6.32, 1.22, 13.82], [4.22, 4.87, 13.82], [2.11, 1.22, 13.82], [0.0, 4.87, 13.82], [2.11, 6.09, 14.72], [4.22, 2.43, 14.72], [-2.11, 6.09, 14.72], [0.0, 2.43, 14.72], [2.11, 6.09, 17.3], [4.22, 2.43, 17.3], [-2.11, 6.09, 17.3], [0.0, 2.43, 17.3], [6.32, 1.22, 18.2], [4.22, 4.87, 18.2], [2.11, 1.22, 18.2], [0.0, 4.87, 18.2], [6.32, 1.22, 20.78], [4.22, 4.87, 20.78], [2.11, 1.22, 20.78], [0.0, 4.87, 20.78], [2.11, 6.09, 21.68], [4.22, 2.43, 21.68], [-2.11, 6.09, 21.68], [0.0, 2.43, 21.68], [2.14, 6.12, 24.26], [4.24, 2.44, 24.27], [-2.09, 6.1, 24.25], [0.02, 2.48, 24.27], [6.37, 1.26, 25.22], [4.24, 4.89, 25.15], [2.11, 1.23, 25.15], [0.01, 4.91, 25.16], [6.52, 1.19, 27.8], [4.17, 4.92, 27.71], [2.09, 1.17, 27.75], [0.15, 5.06, 27.72], [4.33, 2.41, 27.81], [-2.08, 5.86, 28.65], [0.07, 2.66, 28.55], [2.01, 3.04, 54.68], [2.61, 1.3, 52.97], [2.01, 3.03, 51.27], [2.6, 1.31, 47.92], [2.0, 3.05, 46.22], [2.6, 1.31, 44.51], [2.0, 3.05, 41.24], [2.6, 1.31, 39.53], [2.0, 3.05, 37.83], [2.61, 1.3, 34.57], [2.0, 3.04, 32.86], [2.62, 1.3, 31.18], [-0.4, 5.12, 54.68], [0.2, 3.38, 52.97], [-0.4, 5.12, 51.27], [0.19, 3.39, 47.92], [-0.41, 5.13, 46.22], [0.19, 3.39, 44.51], [-0.41, 5.13, 41.24], [0.19, 3.4, 39.53], [-0.41, 5.13, 37.83], [0.19, 3.39, 34.55], [-0.4, 5.12, 32.82], [0.2, 3.35, 31.11], [-1.0, 1.99, 54.68], [8.03, 0.25, 52.97], [-1.01, 1.99, 51.27], [8.02, 0.26, 47.92], [-1.01, 2.0, 46.22], [8.02, 0.26, 44.51], [-1.01, 2.0, 41.24], [8.02, 0.27, 39.53], [-1.01, 2.0, 37.83], [8.02, 0.26, 34.56], [-1.02, 1.99, 32.85], [8.03, 0.25, 31.14], [-2.81, 7.21, 54.68], [-2.21, 5.47, 52.97], [-2.81, 7.21, 51.27], [-2.22, 5.48, 47.92], [-2.82, 7.22, 46.22], [-2.22, 5.48, 44.51], [-2.82, 7.22, 41.24], [-2.22, 5.48, 39.53], [-2.82, 7.22, 37.83], [-2.2, 5.47, 34.54], [-2.82, 7.22, 32.85], [-2.21, 5.49, 31.11], [5.02, 4.08, 54.68], [5.62, 2.34, 52.97], [5.02, 4.08, 51.27], [5.61, 2.35, 47.92], [5.01, 4.09, 46.22], [5.61, 2.35, 44.51], [5.01, 4.09, 41.24], [5.61, 2.35, 39.53], [5.01, 4.09, 37.83], [5.62, 2.35, 34.56], [5.01, 4.09, 32.84], [5.6, 2.35, 31.15], [4.42, 0.95, 54.68], [0.8, 6.51, 52.97], [4.41, 0.95, 51.27], [0.8, 6.52, 47.92], [4.41, 0.96, 46.22], [0.79, 6.52, 44.51], [4.41, 0.96, 41.24], [0.8, 6.52, 39.53], [4.41, 0.96, 37.83], [0.8, 6.5, 34.55], [4.42, 0.95, 32.86], [0.81, 6.53, 31.14], [2.61, 6.17, 54.68], [3.21, 4.43, 52.97], [2.61, 6.16, 51.27], [3.2, 4.44, 47.92], [2.6, 6.18, 46.22], [3.2, 4.44, 44.51], [2.6, 6.18, 41.24], [3.21, 4.44, 39.53], [2.6, 6.18, 37.83], [3.21, 4.43, 34.56], [2.6, 6.17, 32.85], [3.19, 4.42, 31.15]], "largest_force_eV_per_A": 0.01}, "notes_on_the_results": {"warnings": ["Alone, the slab of CuI carries a field, by which its bare levels were moved 0.14 eV.", "CuI's bare levels, and so the dipole, are those of its partly filled plane, and may be far from a real surface's. So may the line-up, where the crystals hardly bond.", "Alone, the slab of CuI has rearranged, moving an atom of Cu by 1.8 Å. Its bare levels are that slab's, and the work is measured against it."]}, "run_times": ["structure search with the learned potential PET-MAD and D3 (140 atoms): 199 s on 16 vCPUs (AMD EPYC).", "r²SCAN+rVV10 potentials and edges of a bulk crystal in our DFT code, 2 runs (4 to 6 atoms): 6 s each on 16 vCPUs (AMD EPYC).", "HSE06 band edges of a bulk crystal in our DFT code, 2 runs (4 to 6 atoms): 8 to 15 s each on 16 vCPUs (AMD EPYC).", "r²SCAN+rVV10 relaxation of a slab in our DFT code, 5 runs (56 to 140 atoms): 48 to 1,000 s each on 16 vCPUs (AMD EPYC, Intel Xeon).", "r²SCAN+rVV10 single point of a slab in our DFT code, 5 runs (56 to 140 atoms): 98 to 1,049 s each on 16 vCPUs (Intel Xeon)."]}